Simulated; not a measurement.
{"material": "Amm2 BaTiO₃(100) on F-43m NbFeSb(110)", "family": "junctions of semiconductors and insulators", "design": {"substrate": "NbFeSb", "film": "BaTiO3 Amm2", "fit": 1}, "method": "One abrupt interface between two stoichiometric slabs in vacuum, at 0 K, with the film strained to the substrate. Indices are on the axes of each space group's standard setting. Each crystal was relaxed beforehand in r²SCAN+rVV10 in VASP. The learned potential PET-MAD ranked its faces and endings, and with D3 chose the arrangement, and but for magnetic metals and some other magnets set the film's thinning and inner displacements and each slab's far face, which DFT holds as they are. r²SCAN+rVV10 in our DFT code (PAW, 480 eV, dipole correction) relaxed up to 6 Å on each side of the interface, and the same atoms of each slab alone, for up to three pairs of endings. The values are those of the pair with the highest work of separation less the cost of its two cuts, which is the potential's less what the bare slabs gain in DFT. Band edges are those of the unstrained bulk crystals in HSE06, plus any spin–orbit shift from r²SCAN in VASP, lined up by the atoms' potentials in each slab's middle, and followed to the interface along any field there.", "check_against_measurements": {"summary": "The valence offsets were compared with published measurements on 103 pairs, whatever face was measured, and the conduction offsets on 40, many of them derived from measured gaps. They were 0.91 and 0.93 eV off (root mean square). Half of the valence offsets were within 0.38 eV, but 19 missed by over 1 eV, and the worst by 3.9 eV. Sorted afterwards, those with a face that is said to be made neutral by a partly filled plane, or with a warning of a field, did no better than predicting no change, and those with a gap of over 6 eV were about 1.2 eV off. The work and the dipole are unchecked. About a fifth of the library was added after this comparison: most of its magnets, ordered alloys and semimetals, every crystal of over 24 atoms, and those with Pr, Nd or a noble gas.", "properties": {"valence offset": {"bar": "missed, with a mean error in a change of 0.92 eV, against a bar of 0.35 and 1.76 for predicting no change", "least_change_taken_as_resolved": "0.95 eV"}, "conduction offset": {"bar": "missed, with a mean error in a change of 0.70 eV, against a bar of 0.35 and 1.42 for predicting no change", "least_change_taken_as_resolved": "0.95 eV"}}}, "known_limit": "Our DFT code often warns that a k-mesh, which is shifted off Γ, lacks the crystal's symmetry. For 107 bulk crystals with that warning, the HSE06 gaps were within 0.1 eV of VASP's. Its effect on the slabs is untested.", "warnings": ["Nothing tests how far the two crystals would react in time, or whether this interface could be grown. Other faces, endings or oxygen contents can give very different values."], "caution": "Some of these results are doubtful; see the notes after them.", "substrate": {"formula": "NbFeSb", "space_group": "F-43m", "lattice_lengths_A": [5.91, 5.91, 5.91], "face": "(110)", "cells_in_the_ending": 1, "outer_planes_before_relaxing": "NbFeSb, NbFeSb at 2.1 Å", "on_the_relaxed_bare_face": "each element's outermost atom lies at a depth of 0.0 Å for Sb, 0.3 Å for Nb and 0.3 Å for Fe", "hse06_gap_eV": 1.26, "r2scan_rvv10_gap_without_spin_orbit_coupling_eV": 0.75, "spin_orbit_coupling_included": true, "bare_ionisation_energy_eV": 4.7, "bare_electron_affinity_eV": 3.44}, "film": {"formula": "BaTiO3", "space_group": "Amm2", "lattice_lengths_A": [3.972, 5.668, 5.683], "face": "(100)", "cells_in_the_ending": 1, "outer_planes_before_relaxing": "TiO₂, BaO at 2.0 Å", "on_the_relaxed_bare_face": "each element's outermost atom lies at a depth of 0.0 Å for O, 0.1 Å for Ti and 1.9 Å for Ba", "note": "The lattice lengths are the unstrained crystal's, and the bare levels the strained film's.", "hse06_gap_eV": 3.52, "r2scan_rvv10_gap_without_spin_orbit_coupling_eV": 2.44, "spin_orbit_coupling_included": true, "bare_ionisation_energy_eV": 7.56, "bare_electron_affinity_eV": 4.05}, "fit": "3 cells of BaTiO₃(100) on 2 of NbFeSb(110), with [011] along [1-10], in 49.4 Å² and 141 atoms; the film is strained by +4.1% and −1.8% in the plane and −0.4% along its normal", "values": {"valence_offset_eV": -2.77, "conduction_offset_eV": -0.51, "work_of_separation_J_per_m2": 1.7, "shortest_distance_across_A": 1.97, "interface_dipole_eV": 0.1, "alignment": "staggered (type II), with the lower conduction edge in BaTiO₃ and the higher valence edge in NbFeSb"}, "standard_errors": {"valence_offset_eV": 0.2, "conduction_offset_eV": 0.2, "interface_dipole_eV": 0.2}, "definitions": {"valence_offset_eV": "The film's valence edge less the substrate's.", "conduction_offset_eV": "The film's conduction edge less the substrate's.", "work_of_separation_J_per_m2": "The energy to part the interface into two relaxed slabs, with the film still strained.", "shortest_distance_across_A": "The shortest distance between an atom of the substrate and one of the film.", "interface_dipole_eV": "How far joining raises the film's levels against the substrate's, from where a common vacuum level puts them.", "standard_errors": "Rough allowances for tied endings, a field in a slab, charge in r²SCAN's bands or a semimetal's gap on the k-mesh. They aren't statistical, and leave out the method's own error."}, "search": ["the learned potential PET-MAD, with D3's dispersion, relaxed 32 placings of 2 pairs of endings, and has a work of separation of 1.84 J/m² for this one", "NbFeSb ends, before relaxing and in one cell of its face, in NbFeSb, NbFeSb at 2.1 Å", "BaTiO₃ ends, before relaxing and in one cell of its face, in TiO₂, BaO at 2.0 Å"], "other_endings": ["in the same DFT with BaTiO₃ ending in BaO, TiO₂ at 2.0 Å, which ranks 0.57 J/m² behind: valence offset −2.97 eV, conduction offset −0.71 eV, dipole −3.64 eV and work of separation 1.13 J/m², with a bare ionisation energy of 4.03 eV for BaTiO₃ and O–Nb nearest across (its joined cell's furthest atom, of O, moved 1.09 Å; less sure, for a field in a slab, charge in r²SCAN's own bands, states deep in a bare slab's gap and the start of a reaction or of mixing)"], "bonding": "shortest distance across 1.97 Å (O–Fe, the film's atom first); contacts within 1.17 times their covalent radii and 0.7 Å of both atoms' shortest: O–Fe 2.0 per nm² at 1.97 Å, O–Nb 6.1 per nm² at 2.05–2.17 Å, Ti–Fe 2.0 per nm² at 2.33 Å, Ti–Sb 4.0 per nm² at 3.25–3.33 Å", "structure": {"cell_A": [[4.179, 0.0, 0.0], [0.0, 11.82, 0.0], [0.0, 0.0, 56.0]], "symbols": "Nb Fe Sb Nb Fe Sb Nb Fe Sb Nb Fe Sb Nb Fe Sb Nb Fe Sb Nb Fe Sb Nb Fe Sb Nb Fe Sb Nb Fe Sb Nb Fe Sb Nb Fe Sb Nb Fe Sb Nb Fe Sb Nb Fe Sb Nb Fe Sb Nb Fe Sb Nb Fe Sb Nb Fe Sb Nb Fe Sb Nb Fe Sb Nb Fe Sb Ba O Ti O O Ba O Ti O O Ba O Ti O O Ba O Ti O O Ba O Ti O O Ba O Ti O O Ba O Ti O O Ba O Ti O O Ba O Ti O O Ba O Ti O O Ba O Ti O O Ba O Ti O O Ba O Ti O O Ba O Ti O O Ba O Ti O O", "substrate_atoms": 66, "positions_from_the_learned_potential_A": [[4.18, 0.05, 7.73], [2.09, 1.48, 7.79], [4.18, 3.04, 7.44], [2.09, 2.96, 9.64], [0.0, 4.49, 9.7], [2.09, 0.0, 9.77], [0.0, 0.02, 11.83], [2.09, 1.49, 11.84], [4.18, 2.97, 11.77], [2.09, 2.96, 13.89], [0.0, 4.43, 13.89], [2.09, 5.91, 13.89], [0.0, 0.0, 15.98], [2.09, 1.48, 15.98], [0.0, 2.96, 15.98], [2.09, 2.96, 18.07], [0.0, 4.43, 18.07], [2.09, 0.0, 18.07], [0.0, 0.0, 20.16], [2.09, 1.48, 20.16], [0.0, 2.96, 20.16], [2.09, 2.96, 22.25], [0.0, 4.43, 22.25], [2.09, 0.0, 22.25], [0.01, 0.02, 24.36], [2.09, 1.49, 24.35], [4.17, 2.96, 24.34], [2.07, 2.94, 26.43], [4.13, 4.4, 26.4], [2.12, 0.03, 26.51], [0.05, 0.02, 28.66], [2.13, 1.38, 28.76], [4.17, 2.99, 28.46], [4.18, 5.96, 7.73], [2.09, 7.39, 7.79], [4.18, 8.95, 7.44], [2.09, 8.87, 9.64], [0.0, 10.4, 9.7], [2.09, 5.91, 9.77], [0.0, 5.93, 11.83], [2.09, 7.4, 11.84], [4.18, 8.88, 11.77], [2.09, 8.87, 13.89], [0.0, 10.34, 13.89], [2.09, 11.82, 13.89], [0.0, 5.91, 15.98], [2.09, 7.39, 15.98], [0.0, 8.87, 15.98], [2.09, 8.87, 18.07], [0.0, 10.34, 18.07], [2.09, 5.91, 18.07], [0.0, 5.91, 20.16], [2.09, 7.39, 20.16], [0.0, 8.87, 20.16], [2.09, 8.87, 22.25], [0.0, 10.34, 22.25], [2.09, 5.91, 22.25], [4.16, 5.91, 24.37], [2.09, 7.38, 24.33], [0.01, 8.87, 24.32], [2.14, 8.91, 26.35], [0.04, 10.41, 26.36], [2.02, 5.88, 26.49], [3.84, 6.02, 29.0], [2.21, 7.44, 28.38], [0.09, 8.93, 28.4], [0.01, 5.46, 48.51], [2.27, 7.43, 48.56], [2.06, 7.42, 46.68], [2.24, 5.46, 46.65], [0.21, 7.43, 46.68], [0.04, 5.44, 44.64], [2.24, 7.44, 44.65], [2.06, 7.36, 42.68], [2.24, 5.5, 42.69], [0.23, 7.43, 42.69], [0.05, 5.43, 40.71], [2.24, 7.45, 40.71], [2.06, 7.36, 38.73], [2.24, 5.5, 38.73], [0.23, 7.43, 38.73], [0.05, 5.43, 36.75], [2.24, 7.45, 36.75], [2.06, 7.39, 34.77], [2.24, 5.46, 34.79], [0.23, 7.45, 34.78], [0.05, 5.48, 32.85], [2.22, 7.39, 32.82], [2.0, 7.51, 30.71], [2.55, 5.37, 30.55], [0.18, 7.16, 30.81], [0.01, 9.4, 48.51], [2.27, 11.37, 48.56], [2.06, 11.36, 46.68], [2.24, 9.4, 46.65], [0.21, 11.37, 46.68], [0.04, 9.38, 44.64], [2.24, 11.38, 44.65], [2.06, 11.3, 42.68], [2.24, 9.44, 42.69], [0.23, 11.37, 42.69], [0.05, 9.37, 40.71], [2.24, 11.39, 40.71], [2.06, 11.3, 38.73], [2.24, 9.44, 38.73], [0.23, 11.37, 38.73], [0.05, 9.37, 36.75], [2.24, 11.39, 36.75], [2.06, 11.34, 34.83], [2.25, 9.44, 34.74], [0.24, 11.36, 34.75], [0.03, 9.35, 32.79], [2.21, 11.46, 32.74], [2.16, 11.31, 30.87], [2.15, 9.44, 30.93], [0.09, 11.4, 30.63], [0.01, 1.52, 48.51], [2.27, 3.49, 48.56], [2.06, 3.48, 46.68], [2.24, 1.52, 46.65], [0.21, 3.49, 46.68], [0.04, 1.5, 44.64], [2.24, 3.5, 44.65], [2.06, 3.42, 42.68], [2.24, 1.56, 42.69], [0.23, 3.49, 42.69], [0.05, 1.49, 40.71], [2.24, 3.51, 40.71], [2.06, 3.42, 38.73], [2.24, 1.56, 38.73], [0.23, 3.49, 38.73], [0.05, 1.49, 36.75], [2.24, 3.51, 36.75], [2.07, 3.45, 34.83], [2.26, 1.53, 34.77], [0.26, 3.46, 34.78], [0.09, 1.51, 32.78], [2.33, 3.49, 32.81], [2.14, 3.49, 30.93], [2.23, 1.54, 30.73], [0.37, 3.56, 31.05]], "relaxed_positions_A": [[4.18, 0.05, 7.73], [2.09, 1.48, 7.79], [4.18, 3.04, 7.44], [2.09, 2.96, 9.64], [0.0, 4.49, 9.7], [2.09, 0.0, 9.77], [0.0, 0.02, 11.83], [2.09, 1.49, 11.84], [4.18, 2.97, 11.77], [2.09, 2.96, 13.89], [0.0, 4.43, 13.89], [2.09, 5.91, 13.89], [0.0, 0.0, 15.98], [2.09, 1.48, 15.98], [0.0, 2.96, 15.98], [2.09, 2.96, 18.07], [0.0, 4.43, 18.07], [2.09, 0.0, 18.07], [0.0, 0.0, 20.16], [2.09, 1.48, 20.16], [0.0, 2.96, 20.16], [2.09, 2.96, 22.25], [0.0, 4.43, 22.25], [2.09, 0.0, 22.25], [0.01, 0.02, 24.35], [2.09, 1.5, 24.37], [4.18, 2.96, 24.33], [2.08, 2.96, 26.42], [4.14, 4.37, 26.43], [2.12, 0.04, 26.49], [0.05, -0.02, 28.64], [2.14, 1.32, 28.81], [4.18, 2.92, 28.45], [4.18, 5.96, 7.73], [2.09, 7.39, 7.79], [4.18, 8.95, 7.44], [2.09, 8.87, 9.64], [0.0, 10.4, 9.7], [2.09, 5.91, 9.77], [0.0, 5.93, 11.83], [2.09, 7.4, 11.84], [4.18, 8.88, 11.77], [2.09, 8.87, 13.89], [0.0, 10.34, 13.89], [2.09, 11.82, 13.89], [0.0, 5.91, 15.98], [2.09, 7.39, 15.98], [0.0, 8.87, 15.98], [2.09, 8.87, 18.07], [0.0, 10.34, 18.07], [2.09, 5.91, 18.07], [0.0, 5.91, 20.16], [2.09, 7.39, 20.16], [0.0, 8.87, 20.16], [2.09, 8.87, 22.25], [0.0, 10.34, 22.25], [2.09, 5.91, 22.25], [4.16, 5.9, 24.37], [2.09, 7.37, 24.35], [0.01, 8.86, 24.31], [2.11, 8.93, 26.32], [0.03, 10.42, 26.35], [2.04, 5.89, 26.5], [3.85, 6.04, 29.04], [2.17, 7.44, 28.41], [0.06, 8.88, 28.34], [0.02, 5.43, 48.53], [2.27, 7.41, 48.58], [2.07, 7.4, 46.69], [2.25, 5.44, 46.67], [0.22, 7.4, 46.69], [0.05, 5.42, 44.65], [2.25, 7.42, 44.66], [2.07, 7.33, 42.7], [2.25, 5.47, 42.7], [0.24, 7.4, 42.7], [0.06, 5.4, 40.72], [2.25, 7.42, 40.73], [2.07, 7.33, 38.74], [2.25, 5.47, 38.75], [0.24, 7.4, 38.75], [0.06, 5.4, 36.77], [2.25, 7.42, 36.77], [2.06, 7.38, 34.77], [2.25, 5.42, 34.81], [0.23, 7.42, 34.8], [0.06, 5.44, 32.86], [2.22, 7.35, 32.85], [2.01, 7.47, 30.73], [2.56, 5.34, 30.59], [0.17, 7.14, 30.84], [0.02, 9.37, 48.53], [2.27, 11.35, 48.58], [2.07, 11.34, 46.69], [2.25, 9.38, 46.67], [0.22, 11.34, 46.69], [0.05, 9.36, 44.65], [2.25, 11.36, 44.66], [2.07, 11.27, 42.7], [2.25, 9.41, 42.7], [0.24, 11.34, 42.7], [0.06, 9.34, 40.72], [2.25, 11.36, 40.73], [2.07, 11.27, 38.74], [2.25, 9.41, 38.75], [0.24, 11.34, 38.75], [0.06, 9.34, 36.77], [2.25, 11.36, 36.77], [2.06, 11.33, 34.82], [2.26, 9.4, 34.76], [0.24, 11.34, 34.77], [0.03, 9.32, 32.78], [2.22, 11.43, 32.78], [2.15, 11.29, 30.9], [2.16, 9.42, 30.95], [0.11, 11.36, 30.64], [0.02, 1.49, 48.53], [2.27, 3.47, 48.58], [2.07, 3.46, 46.69], [2.25, 1.5, 46.67], [0.22, 3.46, 46.69], [0.05, 1.48, 44.65], [2.25, 3.48, 44.66], [2.07, 3.39, 42.7], [2.25, 1.53, 42.7], [0.24, 3.46, 42.7], [0.06, 1.46, 40.72], [2.25, 3.48, 40.73], [2.07, 3.39, 38.74], [2.25, 1.53, 38.75], [0.24, 3.46, 38.75], [0.06, 1.46, 36.77], [2.25, 3.48, 36.77], [2.08, 3.44, 34.83], [2.27, 1.5, 34.8], [0.26, 3.44, 34.8], [0.1, 1.49, 32.78], [2.33, 3.45, 32.82], [2.15, 3.46, 30.93], [2.24, 1.5, 30.78], [0.37, 3.54, 31.02]], "largest_force_eV_per_A": 0.068}, "notes_on_the_results": {"warnings": ["The slab of NbFeSb carries a field, by which its levels are put 0.14 eV lower at the interface than in its middle. The values are less sure for that.", "Alone, the slab of NbFeSb has states deep in its gap, as a face that isn't fully reconstructed does. Its bare levels, the dipole and the work may therefore be far from a real surface's, and so may the line-up where the crystals hardly bond.", "In the slab of BaTiO₃, the elements' potentials have shifted from the bulk's by amounts that differ by 0.33 eV, and their mean places its edges.", "In r²SCAN's narrower gaps the two crystals' bands overlap, so charge that passes between them may make the offsets too small."]}, "run_times": ["structure search with the learned potential PET-MAD and D3 (141 atoms): 216 s on 16 vCPUs (Intel Xeon).", "r²SCAN+rVV10 potentials and edges of a bulk crystal in our DFT code, 2 runs (3 to 5 atoms): 3 to 17 s each on 16 vCPUs (AMD EPYC, Intel Xeon).", "HSE06 band edges of a bulk crystal in our DFT code, 2 runs (3 to 5 atoms): 11 to 19 s each on 16 vCPUs (AMD EPYC, Intel Xeon).", "r²SCAN+rVV10 relaxation of a slab in our DFT code (141 atoms): 1,274 s on 16 vCPUs (AMD EPYC).", "r²SCAN+rVV10 single point of a slab in our DFT code, 5 runs (66 to 141 atoms): 44 to 284 s each on 16 vCPUs (AMD EPYC, Intel Xeon).", "r²SCAN+rVV10 relaxation of a slab in our DFT code, 4 runs (66 to 141 atoms): 50 to 399 s each on 16 vCPUs (AMD EPYC, Intel Xeon)."]}